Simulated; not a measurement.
{"formula": "Ca2Cu3Ga5", "space_group": "Ibam", "property": "orbital make-up of the electronic states", "method": {"name": "r²SCAN, with Löwdin's projections of the states", "program": "our DFT code", "known_error": "In our tests on 61 crystals, our DFT code and VASP agreed within 0.05 eV on a centre and 1 point on a share nine times in ten, but another choice of orbitals often changes a share by 10 to 60% of itself, and typically moves a centre by 0.1 eV, or by 0.3 for an early metal's d and 0.7 for a metal's p."}, "notes": ["Our DFT code projects the states on free atoms' orbitals, made orthogonal by Löwdin's method, and our own script averages over energy, so counts and shares are approximate.", "A shell's centre is the mean energy of the middle 80% of its filled states, over all its element's atoms, and its marks are the means around their 10% and 90% points. Its count includes its share of the bonds, so a formally empty shell has one too.", "Energies are from the Fermi level, and states are counted down to −12 eV, or −17 for Ga 4s and Ga 4p. A shell may have gaps between its marks, so its centre is a mean and needn't be a level. Weight in a distant band can pull a mark far out, and the centre too.", "Densities of states are of both spins, and are converged to about 5%, except beside narrow peaks and in dips. Those at the Fermi level are averaged over about 0.1 eV, so beside a steep edge they take in its tail.", "The rest of the states lies in shells that aren't named, such as most elements' outer s, or in no orbital, as between the atoms. Most metals' empty p shells aren't projected on, so their neighbours' counts and shares take in part of that weight.", "The empty d shell of Ca is projected on for the shares, and not for the counts.", "The d shell of Ca is wide enough to take in part of the neighbours' states, so its weight at the Fermi level can be too high."], "structure": {"cell": {"a": 10.41, "b": 11.668, "c": 5.856}, "sites": [["Ca", "8j", 0.245, 0.3708, 0], ["Cu", "4a", 0, 0, 0.25], ["Cu", "8j", 0.1261, 0.6268, 0], ["Ga", "4b", 0.5, 0, 0.25], ["Ga", "8g", 0, 0.2448, 0.25], ["Ga", "8j", 0.1427, 0.1129, 0]], "relaxed_in": "r²SCAN", "starting_structure": "a guess, made by putting other elements into a known structure and scaling its cell"}, "values": {"filled_shells": {"Cu 3d": {"electrons_per_atom": 9.7, "centre_eV": -3.36, "lower_mark_eV": -4.1, "upper_mark_eV": -2.5}, "Ga 4s": {"electrons_per_atom": 1.3, "centre_eV": -6.34, "lower_mark_eV": -9.4, "upper_mark_eV": -1.8}, "Ga 4p": {"electrons_per_atom": 2.6, "centre_eV": -2.9, "lower_mark_eV": -7.3, "upper_mark_eV": -0.5}}, "states_at_the_fermi_level_per_eV_per_atom": 0.34, "mean_states_per_eV_per_atom_in_ranges_from_the_fermi_level": {"−1.5 to 0 eV": 0.43, "−0.3 to 0 eV": 0.39, "0 to 0.3 eV": 0.35, "0 to 1.5 eV": 0.3}, "shares_at_the_fermi_level_percent": {"Ga 4p": 57, "Ca 3d": 20, "Cu 3d": 9, "Ga 4s": 6, "the rest": 8}, "states_at_the_fermi_level_per_eV_per_atom_of_its_element": {"Ca 3d": 0.34, "Cu 3d": 0.099, "Ga 4s": 0.041, "Ga 4p": 0.39}}, "ground_state": {"method": "r²SCAN", "program": "our DFT code", "energy_above_hull_meV_per_atom": 14, "magnetic_order": "none"}, "notes_on_the_results": {"notes": ["Within 1.5 eV of the Fermi level the density of states, per eV and atom and averaged over about 0.1 eV, is highest (0.50) at −0.75 eV. Within 1.5 eV of the Fermi level it is lowest (0.25) at +1.35 eV."]}, "run_times": {"this_property": ["Our DFT code, r²SCAN single point with density of states, 2 runs (20 atoms, 7×7×7 k-mesh, 13×13×13 k-mesh for the density of states): 3.8 to 4.4 min each on 16 vCPUs (Intel Xeon).", "Of these, the runs added for the analysis of the shells (methods run: r²SCAN) used 61 vCPU-minutes.", "Of these, the runs added for the analysis of the Fermi level (methods run: r²SCAN) used 70 vCPU-minutes.", "A calculation may also rest on runs that weren't added for it."]}}